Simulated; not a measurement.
{"subject": "Diffusion of C along the (10-12)[1-210] symmetric tilt boundary of Ru (hcp)", "series": ["Solutes and the host's own atoms diffusing along the (10-12)[1-210] symmetric tilt boundary of Ru (hcp), in which the moving element changes", "Diffusion of C along grain boundaries of Ru (hcp), in which the boundary changes", "Diffusion of C along the (10-12)[1-210] symmetric tilt boundary of metals, in which the host changes"], "method": "Plane-wave PAW r²SCAN, at a cutoff of 450 eV, with no spin–orbit coupling, zero-point energy, tunnelling or entropy. The periodic cell has 128 sites and one defect, 8.3 Å from its images. Its size is fixed, as are the atoms at its second boundary, 12.7 Å away. The perfect crystal's cell has 96 sites, and meshes that are about as dense. A learned potential proposed the defect's forms and the hops between them, some of several atoms at once, within about 4.5 Å of the boundary. An optimiser of ours then relaxed on r²SCAN's forces the forms that might be lowest, and the forms and saddles of the lowest routes, aiming at 0.03 eV/Å, on 6 k-points and with a Gaussian smearing of 0.25 eV. Those runs had no spin. Hops in which atoms pass from site to site in a ring round the cell were left out. Each relaxed hop was traced from end to end, in steps that move no atom by more than about 1 Å, so a short one may have no points but its ends and its top. No frequencies were calculated. Each energy is a single point on 36 k-points, with a search for lower electronic states, extrapolated from a smearing of 0.15 eV. There the program solves a few k-points and interpolates to the rest, and the search's trials take a coarser mesh. The other methods are such single points on r²SCAN's deciding structures, on 36 k-points, scaled to their own volume of Ru: PBEsol (390 eV, lengths × 0.9954) and RPBE (390 eV, lengths × 1.0116). Lengths, charges and moments are r²SCAN's. A route is a chain of hops that carries C on without end, at least partly along the named direction, and its migration barrier is its highest point over that defect's lowest form. Each activation energy counts from the lowest state in its own cell, so where the boundary binds the mover it can have a higher one than the crystal and still carry more. An activation energy adds the cost of forming that defect from the lowest state of C in the same cell, with the host's atoms taken from or given to the perfect crystal. C was made to travel only as an interstitial.", "known_errors": "In random cases without a gap, a second search, twice as hard and on another potential, changed the easiest direction's value by 0.03 eV on average (2% of the mean value), and by over 0.1 eV in 4 of 32, and the other direction's by 0.02 eV on average (1% of the mean value), and by over 0.1 eV in 3 of 32. In tests, mostly of metals' grain boundaries, a new search in a cell of about twice the area changed the easiest direction's value by 0.15 eV on average (8% of the mean value), and by over 0.1 eV in 7 of 12, and the other direction's by 0.13 eV on average (6% of the mean value), and by over 0.1 eV in 3 of 11. One ordered boundary or interface at 0 K isn't a real one, which is more disordered and has many routes.", "lab_check": "This sort missed its lab check, of activation energies in metals. Differences between guests in one metal were off by 0.41 eV, or 148% of their measured size. Differences between metals' self-diffusion were off by 0.50 eV, or 54% of their measured size. Most guests' measurements are of the triple product, which includes segregation, and were compared with the route's top over the guest in the perfect crystal. The median of three of our higher-energy boundaries stood for a polycrystal. Each was taken in its easiest direction, though a real polycrystal needs the harder ones too.", "clean_boundary": {"method": "r²SCAN", "crystal": "hcp", "disorientation_deg": 84.59, "energy_J_m2": 0.97, "excess_volume_A": 0.09, "work_of_separation_J_m2": 5.69, "roomiest_hole_radius_A": 1.89, "roomiest_hole_radius_in_the_bulk_A": 1.89, "repeat_in_coincidence_cells": 1, "found_by": "A search of 2,447 trials on interatomic potentials, ranked by the learned PET-MAD, varied the grains' slide, the boundary's number of atoms and its repeat, at the crystal's composition. r²SCAN relaxed the lowest candidates, and this is the lowest of those that ended soundly, or the simplest that ties with it."}, "in_the_perfect_crystal": [{"defect": "C on a site", "searched": {"PET-MAD": {"starts": 5, "forms": 1}, "r²SCAN": {"forms": 1}}, "forms": [{"form": "A", "C": {"neighbours_A": {"Ru": [1.97, 1.97, 1.98, 1.98, 2.21]}, "next_atom_beyond_those_A": 3.15, "Voronoi_volume_A3": 11.5, "from_the_nearest_Ru_site_A": 1.59, "Bader_charge_e": -0.76}, "over_the_lowest_form_eV": {"r²SCAN": 0.0}}], "lowest_form_over_the_lowest_state_of_C_here_eV": {"r²SCAN": 1.9, "PBEsol": 2.12, "RPBE": 1.84}}, {"defect": "C as an interstitial", "searched": {"PET-MAD": {"starts": 23, "forms": 2, "paths": 15}, "r²SCAN": {"forms": 1, "paths": 1, "further_tops_looked_at": 1}}, "forms": [{"form": "A", "C": {"neighbours_A": {"Ru": [2.0, 2.0, 2.0, 2.0, 2.0, 2.0]}, "next_atom_beyond_those_A": 3.34, "Voronoi_volume_A3": 8.0, "Bader_charge_e": -0.9}, "over_the_lowest_form_eV": {"r²SCAN": 0.0}}], "lowest_form_over_the_lowest_state_of_C_here_eV": {"r²SCAN": 0.0, "PBEsol": 0.0, "RPBE": 0.0}, "main_hops": [{"hop": 1, "between_forms": ["A", "A"], "atoms_that_move_A": [["C", 2.13]], "C_at_the_top": {"neighbours_A": {"Ru": [1.83, 1.83, 1.83]}, "next_atom_beyond_those_A": 2.65, "Voronoi_volume_A3": 9.3, "Bader_charge_e": -0.63}, "top_over_its_two_ends_eV": {"r²SCAN": [1.46, 1.46]}, "top_over_the_lowest_form_eV": {"r²SCAN": 1.46}}], "lowest_route_in_any_direction": {"hops_in_a_repeat": 2, "repeat_A": 4.26, "highest_hop": 1, "migration_barrier_eV": {"r²SCAN": 1.46, "PBEsol": 1.58, "RPBE": 1.39}}}], "at_the_boundary": [{"defect": "C on a site", "searched": {"PET-MAD": {"starts": 22, "forms": 8}, "r²SCAN": {"forms": 1}}, "forms": [{"form": "A", "C": {"height_A": 0.0, "neighbours_A": {"Ru": [1.91, 2.2, 2.2, 2.2, 2.21]}, "next_atom_beyond_those_A": 2.9, "Voronoi_volume_A3": 11.5, "from_the_nearest_Ru_site_A": 0.76, "Bader_charge_e": -0.75}, "over_the_lowest_form_eV": {"r²SCAN": 0.0}}], "lowest_form_over_the_lowest_state_of_C_here_eV": {"r²SCAN": 1.47, "PBEsol": 1.53, "RPBE": 1.45}}, {"defect": "C as an interstitial", "searched": {"PET-MAD": {"starts": 70, "forms": 24, "paths": 204}, "r²SCAN": {"forms": 8, "paths": 7, "further_tops_looked_at": 6}}, "forms": [{"form": "A", "C": {"height_A": 1.23, "neighbours_A": {"Ru": [1.99, 2.0, 2.01, 2.01, 2.21, 2.21]}, "next_atom_beyond_those_A": 3.19, "Voronoi_volume_A3": 9.1, "Bader_charge_e": -0.86}, "over_the_lowest_form_eV": {"r²SCAN": 0.0}}, {"form": "B", "C": {"height_A": 1.91, "neighbours_A": {"Ru": [1.95, 1.98, 2.01, 2.01, 2.23, 2.24]}, "next_atom_beyond_those_A": 3.17, "Voronoi_volume_A3": 9.0, "Bader_charge_e": -0.85}, "over_the_lowest_form_eV": {"r²SCAN": 0.56}}, {"form": "C", "C": {"height_A": 1.25, "neighbours_A": {"Ru": [1.87, 1.9, 1.96, 1.97]}, "next_atom_beyond_those_A": 2.82, "Voronoi_volume_A3": 10.1, "Bader_charge_e": -0.69}, "over_the_lowest_form_eV": {"r²SCAN": 0.77}}, {"form": "D", "C": {"height_A": 4.72, "neighbours_A": {"Ru": [1.99, 2.0, 2.0, 2.0, 2.0, 2.03]}, "next_atom_beyond_those_A": 3.34, "Voronoi_volume_A3": 8.0, "Bader_charge_e": -0.9}, "over_the_lowest_form_eV": {"r²SCAN": 0.85}}, {"form": "E", "C": {"height_A": 3.25, "neighbours_A": {"Ru": [1.97, 1.97, 2.01, 2.01, 2.05, 2.14]}, "next_atom_beyond_those_A": 3.35, "Voronoi_volume_A3": 8.6, "Bader_charge_e": -0.88}, "over_the_lowest_form_eV": {"r²SCAN": 0.87}}, {"form": "F", "C": {"height_A": 3.19, "neighbours_A": {"Ru": [1.98, 1.98, 1.99, 2.0, 2.0, 2.02]}, "next_atom_beyond_those_A": 3.32, "Voronoi_volume_A3": 8.0, "Bader_charge_e": -0.9}, "over_the_lowest_form_eV": {"r²SCAN": 0.93}}, {"form": "G", "C": {"height_A": 3.99, "neighbours_A": {"Ru": [1.84, 1.88, 1.89, 1.92]}, "next_atom_beyond_those_A": 2.9, "Voronoi_volume_A3": 9.7, "Bader_charge_e": -0.67}, "over_the_lowest_form_eV": {"r²SCAN": 1.71}}], "lowest_form_over_the_lowest_state_of_C_here_eV": {"r²SCAN": 0.0, "PBEsol": 0.0, "RPBE": 0.0}, "main_hops": [{"hop": 1, "between_forms": ["A", "C"], "atoms_that_move_A": [["C", 1.5]], "C_at_the_top": {"height_A": 1.29, "neighbours_A": {"Ru": [1.86, 1.88, 1.95, 2.16]}, "next_atom_beyond_those_A": 2.5, "Voronoi_volume_A3": 9.8, "Bader_charge_e": -0.73}, "top_over_its_two_ends_eV": {"r²SCAN": [0.82, 0.05]}, "top_over_the_lowest_form_eV": {"r²SCAN": 0.82}}, {"hop": 2, "between_forms": ["B", "E"], "atoms_that_move_A": [["C", 1.9]], "C_at_the_top": {"height_A": 2.53, "neighbours_A": {"Ru": [1.87, 1.88, 1.88]}, "next_atom_beyond_those_A": 2.39, "Voronoi_volume_A3": 9.8, "Bader_charge_e": -0.68}, "top_over_its_two_ends_eV": {"r²SCAN": [1.2, 0.89]}, "top_over_the_lowest_form_eV": {"r²SCAN": 1.76}}, {"hop": 3, "between_forms": ["G", "D"], "atoms_that_move_A": [["C", 1.53]], "C_at_the_top": {"height_A": 4.26, "neighbours_A": {"Ru": [1.82, 1.87, 1.87]}, "next_atom_beyond_those_A": 2.31, "Voronoi_volume_A3": 9.3, "Bader_charge_e": -0.7}, "top_over_its_two_ends_eV": {"r²SCAN": [0.25, 1.11]}, "top_over_the_lowest_form_eV": {"r²SCAN": 1.96}}, {"hop": 4, "between_forms": ["F", "D"], "atoms_that_move_A": [["C", 2.1]], "C_at_the_top": {"height_A": 3.9, "neighbours_A": {"Ru": [1.83, 1.86, 1.86]}, "next_atom_beyond_those_A": 2.53, "Voronoi_volume_A3": 9.2, "Bader_charge_e": -0.65}, "top_over_its_two_ends_eV": {"r²SCAN": [1.12, 1.19]}, "top_over_the_lowest_form_eV": {"r²SCAN": 2.04}}, {"hop": 5, "between_forms": ["E", "G"], "atoms_that_move_A": [["C", 1.7]], "C_at_the_top": {"height_A": 3.71, "neighbours_A": {"Ru": [1.84, 1.85, 1.89]}, "next_atom_beyond_those_A": 2.3, "Voronoi_volume_A3": 9.2, "Bader_charge_e": -0.72}, "top_over_its_two_ends_eV": {"r²SCAN": [1.22, 0.38]}, "top_over_the_lowest_form_eV": {"r²SCAN": 2.09}}], "lowest_route_along_[1-210]": {"hops_in_a_repeat": 2, "repeat_A": {"[1-210]": 2.7, "[10-1-1]": 0.0}, "highest_hop": 1, "migration_barrier_eV": {"r²SCAN": 0.82, "PBEsol": 0.91, "RPBE": 0.77}}, "lowest_route_along_[10-1-1]": {"hops_in_a_repeat": 6, "repeat_A": {"[1-210]": 2.7, "[10-1-1]": 6.33}, "highest_hop": 5, "migration_barrier_eV": {"r²SCAN": 2.09, "PBEsol": 2.25, "RPBE": 1.94}}}], "result": {"in the perfect crystal": {"carried_in_r²SCAN_by": "C as an interstitial", "activation_energy_eV": {"r²SCAN": 1.46, "PBEsol": 1.58, "RPBE": 1.39}}, "along [1-210]": {"carried_in_r²SCAN_by": "C as an interstitial", "activation_energy_eV": {"r²SCAN": 0.82, "PBEsol": 0.91, "RPBE": 0.77}}, "along [10-1-1]": {"carried_in_r²SCAN_by": "C as an interstitial", "activation_energy_eV": {"r²SCAN": 2.09, "PBEsol": 2.25, "RPBE": 1.94}}, "segregation_energy_eV_negative_if_bound": {"r²SCAN": -0.82, "PBEsol": -0.84, "RPBE": -0.7}, "easiest_top_over_the_lowest_state_in_the_perfect_crystal_eV": {"r²SCAN": 0.0, "PBEsol": 0.08, "RPBE": 0.06}, "easiest_direction_less_the_perfect_crystal_eV": {"r²SCAN": -0.64, "PBEsol": -0.67, "RPBE": -0.63}, "agreement": "The methods agree on the sign. In r²SCAN, PBEsol and RPBE the activation energy is lower along the boundary. They span 0.04 eV, or 6% of the largest.", "with_the_segregation_energy_counted": {"about": "That difference plus the segregation energy is the change in the activation energy of the flux of C, while it's dilute and in equilibrium with the perfect crystal. A strongly bound one soon fills its sites, and then gains less.", "easiest_direction_less_the_perfect_crystal_eV": {"r²SCAN": -1.46, "PBEsol": -1.5, "RPBE": -1.33}, "agreement": "The methods agree on the sign. In r²SCAN, PBEsol and RPBE that flux has a lower activation energy along the boundary. They span 0.17 eV, or 11% of the largest."}, "log10_rates": {"about": "The common logarithm of (kT/h) exp(−E/kT), per second, with that activation energy as E. The prefactor is assumed, and entropies and correlation are left out, so it may be off by a few powers of ten.", "at_100_C": {"easiest direction": {"r²SCAN": 1.8, "PBEsol": 0.6, "RPBE": 2.5, "spread": 1.9}, "perfect crystal": {"r²SCAN": -6.8, "PBEsol": -8.4, "RPBE": -5.9, "spread": 2.5}}, "at_400_C": {"easiest direction": {"r²SCAN": 7.0, "PBEsol": 6.3, "RPBE": 7.4, "spread": 1.1}, "perfect crystal": {"r²SCAN": 2.2, "PBEsol": 1.3, "RPBE": 2.7, "spread": 1.4}}}}, "structures": {"of": "C as an interstitial, at the boundary, relaxed in r²SCAN", "cell_A": [[5.4082, 6.3328, 0.0], [-5.4082, 6.3328, 0.0], [0.0, 0.0, 25.3881]], "boundary_at_z_A": 12.69, "symbols": "Ru Ru Ru Ru Ru Ru Ru Ru Ru Ru Ru Ru Ru Ru Ru Ru Ru Ru Ru Ru Ru Ru Ru Ru Ru Ru Ru Ru Ru Ru Ru Ru Ru Ru Ru Ru Ru Ru Ru Ru Ru Ru Ru Ru Ru Ru Ru Ru Ru Ru Ru Ru Ru Ru Ru Ru Ru Ru Ru Ru Ru Ru Ru Ru Ru Ru Ru Ru Ru Ru Ru Ru Ru Ru Ru Ru Ru Ru Ru Ru Ru Ru Ru Ru Ru Ru Ru Ru Ru Ru Ru Ru Ru Ru Ru Ru Ru Ru Ru Ru Ru Ru Ru Ru Ru Ru Ru Ru Ru Ru Ru Ru Ru Ru Ru Ru Ru Ru Ru Ru Ru Ru Ru Ru Ru Ru Ru Ru C", "lowest_form_A": [[-2.7, 10.18, 0.0], [-2.7, 7.59, 0.0], [-1.35, 12.03, 1.31], [-1.35, 9.3, 1.95], [-1.35, 9.3, 23.44], [-1.35, 12.03, 24.08], [0.0, 3.85, 0.0], [0.0, 1.26, 0.0], [1.35, 5.7, 1.31], [1.35, 2.97, 1.95], [1.35, 2.97, 23.44], [1.35, 5.7, 24.08], [0.0, 10.18, 0.0], [0.0, 7.59, 0.0], [1.35, 12.03, 1.31], [1.35, 9.3, 1.95], [1.35, 9.3, 23.44], [1.35, 12.03, 24.08], [2.7, 10.18, 0.0], [2.7, 7.59, 0.0], [4.06, 12.03, 1.31], [4.06, 9.3, 1.95], [4.06, 9.3, 23.44], [4.06, 12.03, 24.08], [-2.7, 7.31, 2.91], [-2.7, 11.06, 3.44], [-1.35, 9.07, 4.52], [-1.35, 6.48, 5.01], [-2.7, 10.8, 6.06], [-2.71, 8.2, 6.6], [-1.35, 12.52, 7.66], [-1.35, 9.94, 8.14], [-2.7, 7.94, 9.22], [-2.7, 11.69, 9.76], [-1.35, 9.7, 10.72], [-1.35, 7.04, 11.31], [-2.7, 8.82, 12.69], [-2.71, 11.4, 12.69], [-1.35, 7.05, 14.04], [-1.35, 9.73, 14.65], [-2.72, 11.68, 15.62], [-2.71, 7.94, 16.15], [-1.35, 9.92, 17.23], [-1.35, 12.51, 17.73], [-2.7, 8.18, 18.78], [-2.7, 10.79, 19.32], [-1.35, 6.47, 20.38], [-1.35, 9.06, 20.86], [-2.7, 11.05, 21.95], [-2.7, 7.3, 22.48], [0.0, 0.97, 2.91], [0.0, 4.73, 3.44], [1.35, 2.74, 4.52], [1.35, 0.15, 5.01], [0.0, 4.47, 6.06], [0.0, 1.87, 6.6], [1.35, 6.19, 7.65], [1.35, 3.6, 8.15], [0.0, 1.6, 9.23], [-0.0, 5.35, 9.76], [1.35, 3.37, 10.72], [1.34, 0.67, 11.36], [0.01, 2.46, 12.68], [0.06, 5.06, 12.5], [1.34, 0.64, 14.0], [1.37, 3.34, 14.65], [0.01, 5.34, 15.65], [0.01, 1.58, 16.16], [1.35, 3.6, 17.23], [1.35, 6.18, 17.74], [0.0, 1.85, 18.79], [0.0, 4.46, 19.33], [1.35, 0.14, 20.38], [1.36, 2.73, 20.86], [0.0, 4.72, 21.95], [0.0, 0.97, 22.47], [0.0, 7.31, 2.91], [0.0, 11.06, 3.44], [1.35, 9.07, 4.52], [1.35, 6.48, 5.01], [0.0, 10.8, 6.06], [0.0, 8.2, 6.6], [1.35, 12.52, 7.65], [1.36, 9.93, 8.15], [0.0, 7.94, 9.22], [0.0, 11.69, 9.76], [1.36, 9.7, 10.72], [1.37, 7.0, 11.36], [0.0, 8.82, 12.69], [0.01, 11.4, 12.69], [1.37, 6.97, 14.0], [1.34, 9.67, 14.65], [0.02, 11.68, 15.62], [0.01, 7.94, 16.15], [1.36, 9.93, 17.23], [1.35, 12.52, 17.74], [0.0, 8.18, 18.78], [0.0, 10.79, 19.32], [1.35, 6.47, 20.38], [1.35, 9.06, 20.86], [0.0, 11.06, 21.95], [-0.0, 7.3, 22.48], [2.7, 7.31, 2.91], [2.7, 11.06, 3.44], [4.06, 9.07, 4.52], [4.06, 6.48, 5.01], [2.71, 10.8, 6.06], [2.71, 8.2, 6.6], [4.06, 12.53, 7.64], [4.06, 9.94, 8.15], [2.7, 7.94, 9.23], [2.71, 11.69, 9.76], [4.06, 9.68, 10.72], [4.06, 6.96, 11.38], [2.7, 8.8, 12.68], [2.65, 11.39, 12.49], [4.06, 6.95, 14.02], [4.06, 9.57, 14.71], [2.7, 11.67, 15.65], [2.7, 7.91, 16.16], [4.06, 9.91, 17.27], [4.06, 12.51, 17.74], [2.7, 8.19, 18.79], [2.7, 10.79, 19.33], [4.06, 6.47, 20.37], [4.06, 9.06, 20.87], [2.7, 11.05, 21.95], [2.7, 7.3, 22.47], [-1.36, 5.07, 13.93]], "top_of_the_easiest_route_A": [[-2.7, 10.18, 0.0], [-2.7, 7.59, 0.0], [-1.35, 12.03, 1.31], [-1.35, 9.3, 1.95], [-1.35, 9.3, 23.44], [-1.35, 12.03, 24.08], [0.0, 3.85, 0.0], [0.0, 1.26, 0.0], [1.35, 5.7, 1.31], [1.35, 2.97, 1.95], [1.35, 2.97, 23.44], [1.35, 5.7, 24.08], [0.0, 10.18, 0.0], [0.0, 7.59, 0.0], [1.35, 12.03, 1.31], [1.35, 9.3, 1.95], [1.35, 9.3, 23.44], [1.35, 12.03, 24.08], [2.7, 10.18, 0.0], [2.7, 7.59, 0.0], [4.06, 12.03, 1.31], [4.06, 9.3, 1.95], [4.06, 9.3, 23.44], [4.06, 12.03, 24.08], [-2.7, 7.3, 2.91], [-2.7, 11.05, 3.44], [-1.35, 9.06, 4.51], [-1.35, 6.47, 5.0], [-2.7, 10.78, 6.05], [-2.7, 8.18, 6.59], [-1.35, 12.5, 7.65], [-1.34, 9.91, 8.14], [-2.69, 7.9, 9.21], [-2.7, 11.66, 9.74], [-1.35, 9.67, 10.72], [-1.35, 7.0, 11.31], [-2.71, 8.81, 12.68], [-2.67, 11.38, 12.64], [-1.45, 7.08, 14.09], [-1.35, 9.72, 14.64], [-2.7, 11.69, 15.65], [-2.73, 7.95, 16.16], [-1.36, 9.94, 17.24], [-1.35, 12.53, 17.73], [-2.71, 8.21, 18.8], [-2.7, 10.8, 19.33], [-1.36, 6.48, 20.39], [-1.35, 9.07, 20.87], [-2.7, 11.06, 21.96], [-2.71, 7.31, 22.48], [0.0, 0.97, 2.91], [0.0, 4.72, 3.43], [1.36, 2.72, 4.52], [1.36, 0.14, 5.01], [0.0, 4.45, 6.05], [0.0, 1.85, 6.6], [1.37, 6.17, 7.63], [1.36, 3.57, 8.13], [0.01, 1.57, 9.22], [0.0, 5.34, 9.66], [1.35, 3.31, 10.68], [1.37, 0.61, 11.36], [0.01, 2.42, 12.69], [0.08, 4.95, 12.26], [1.36, 0.6, 13.99], [1.36, 3.36, 14.66], [-0.01, 5.33, 15.84], [-0.01, 1.61, 16.14], [1.35, 3.6, 17.25], [1.38, 6.22, 17.79], [-0.0, 1.87, 18.78], [-0.01, 4.48, 19.34], [1.35, 0.15, 20.38], [1.35, 2.74, 20.87], [-0.0, 4.73, 21.96], [-0.0, 0.98, 22.48], [0.0, 7.3, 2.9], [0.0, 11.05, 3.44], [1.35, 9.06, 4.52], [1.36, 6.47, 5.0], [0.01, 10.78, 6.06], [0.0, 8.18, 6.59], [1.36, 12.5, 7.65], [1.36, 9.91, 8.14], [0.01, 7.92, 9.21], [0.01, 11.67, 9.76], [1.37, 9.67, 10.72], [1.38, 7.0, 11.31], [0.0, 8.81, 12.69], [0.02, 11.4, 12.67], [1.35, 6.95, 14.02], [1.35, 9.69, 14.64], [0.0, 11.7, 15.63], [-0.0, 7.96, 16.19], [1.35, 9.94, 17.24], [1.34, 12.53, 17.74], [-0.0, 8.2, 18.8], [-0.0, 10.8, 19.33], [1.35, 6.48, 20.39], [1.35, 9.07, 20.87], [-0.0, 11.06, 21.95], [-0.0, 7.31, 22.49], [2.71, 7.3, 2.91], [2.71, 11.05, 3.44], [4.06, 9.06, 4.52], [4.06, 6.47, 5.01], [2.71, 10.78, 6.05], [2.71, 8.18, 6.59], [4.05, 12.51, 7.62], [4.06, 9.91, 8.14], [2.71, 7.9, 9.21], [2.72, 11.66, 9.75], [4.07, 9.66, 10.71], [4.06, 6.95, 11.36], [2.7, 8.79, 12.69], [2.71, 11.38, 12.65], [4.03, 6.93, 13.98], [4.06, 9.7, 14.65], [2.68, 11.69, 15.66], [2.7, 7.94, 16.12], [4.04, 9.92, 17.25], [4.02, 12.54, 17.79], [2.71, 8.22, 18.8], [2.7, 10.8, 19.33], [4.06, 6.48, 20.38], [4.06, 9.07, 20.87], [2.7, 11.06, 21.96], [2.7, 7.31, 22.48], [-0.28, 5.53, 13.99]]}, "run_times": ["search for forms and paths on the learned potential PET-MAD, 12 runs (96 to 129 atoms): 2 to 654 s each on 8 vCPUs (AMD EPYC, Intel Xeon).", "search for forms and paths on the learned potential PET-MAD (129 atoms): 1,209 s on 16 vCPUs (Intel Xeon).", "r²SCAN relaxations of forms, paths and saddles in the DFT code, 24 runs (96 to 129 atoms): 149 to 1,624 s each on 8 vCPUs (AMD EPYC, Intel Xeon).", "r²SCAN single point, with a search for lower electronic states, in the DFT code, 13 runs (128 to 129 atoms): 40 to 62 s each on one H100.", "PBEsol stresses of the perfect crystal, for its lattice, in the DFT code (2 atoms): 13 s on 16 vCPUs (AMD EPYC).", "PBEsol single point, with a search for lower electronic states, in the DFT code, 6 runs (128 to 129 atoms): 19 to 32 s each on one H100.", "RPBE stresses of the perfect crystal, for its lattice, in the DFT code (2 atoms): 13 s on 16 vCPUs (AMD EPYC).", "RPBE single point, with a search for lower electronic states, in the DFT code, 6 runs (128 to 129 atoms): 21 to 26 s each on one H100.", "r²SCAN single point, with a search for lower electronic states, in the DFT code (128 atoms): 682 s on 16 vCPUs (AMD EPYC).", "r²SCAN single point, with a search for lower electronic states, in the DFT code, 4 runs (96 to 97 atoms): 676 to 835 s each on 8 vCPUs (AMD EPYC).", "PBEsol single point, with a search for lower electronic states, in the DFT code, 4 runs (96 to 97 atoms): 264 to 1,004 s each on 8 vCPUs (AMD EPYC, Intel Xeon).", "RPBE single point, with a search for lower electronic states, in the DFT code, 4 runs (96 to 97 atoms): 291 to 504 s each on 8 vCPUs (AMD EPYC, Intel Xeon)."]}